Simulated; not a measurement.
{"material": "P6₃/mmc Cd(0001) on P312 SrGeTeO₆(0001)", "family": "metals on semiconductors and insulators", "design": {"substrate": "SrGeTeO6", "film": "Cd", "fit": 1}, "method": "One abrupt interface between two stoichiometric slabs in vacuum, at 0 K, with the film strained to the substrate. Indices are on the axes of each space group's standard setting. Each crystal was relaxed beforehand in r²SCAN+rVV10 in VASP. The learned potential PET-MAD ranked its faces and endings, and with D3 chose the arrangement, and but for magnetic metals and some other magnets set the film's thinning and inner displacements and each slab's far face, which DFT holds as they are. r²SCAN+rVV10 in our DFT code (PAW, 480 eV, dipole correction) relaxed up to 6 Å on each side of the interface, and the same atoms of each slab alone, for up to three pairs of endings. The values are those of the pair with the highest work of separation less the cost of its two cuts, which is the potential's less what the bare slabs gain in DFT. Band edges are those of the unstrained bulk crystals in HSE06, plus any spin–orbit shift from r²SCAN in VASP, lined up by the atoms' potentials in each slab's middle, and followed to the interface along any field there.", "check_against_measurements": {"summary": "The barriers were compared with published measurements on 249 pairs, whatever face was measured and with a pair's two barriers related by its measured gap, and were 0.45 eV off for electrons and 0.53 for holes (root mean square), with the largest misses on wide gaps. Their differences between two substrates under one metal beat predicting none, though for electrons only narrowly without the gaps of over 5 eV, but those between two metals on one substrate didn't: they were 0.44 eV off against 0.38, though 70% of those measured at 0.2 eV or more had the right sign. The works were compared with those of 62 pairs, mostly from liquid drops on ceramics or glass and then raised by 28% (the median by which the solid metals' calculated surface energies exceed their liquids' measured surface tensions), and were 0.76 J/m² too high on average, most of all on nitrides, SiC and diamond, and their differences were worse than predicting none (1.04 against 0.54 J/m²). The dipole is unchecked. Where two metals' barriers were calculated to differ by 0.65 eV or more, the measured difference was typically a third of that, so a ranking of metals is the calculation's, and may not hold in real contacts. The 25 electron barriers that were calculated at 0.6 eV or less, with 1.5 eV or more for holes, were 0.5 eV too low on average. About a fifth of the library was added after this comparison: most of its magnets, ordered alloys and semimetals, every crystal of over 24 atoms, and those with Pr, Nd or a noble gas. Eleven electron barriers with those metals, seven of them Cr's, were then 0.77 eV off, or 0.43 without Cr on BN, which was 2.2 eV too low. Three more were stopped unfinished.", "properties": {"electron barrier": {"bar": "missed, with an error in a change of substrate of 0.63 eV, against a bar of 0.40 and 1.31 for predicting no change", "least_change_taken_as_resolved": "0.65 eV"}, "hole barrier": {"bar": "missed, with an error in a change of substrate of 0.80 eV, against a bar of 0.40 and 1.71 for predicting no change", "least_change_taken_as_resolved": "0.8 eV"}}, "failed": {"a barrier's change between two metals on one substrate": "an error of 0.44 eV, against a bar of 0.40 and 0.38 for predicting no change", "work of separation": "an error in a change of 1.04 J/m², against a bar of 0.45 and 0.54 for predicting no change"}}, "known_limit": "Against measurements of liquid metals on crystals with a gap, this method's works of separation did worse than predicting no change. They are those of ideal, clean faces, and can be many times the measured ones, above all on diamond, SiC and nitrides.", "warnings": ["Nothing tests how far the two crystals would react in time, or whether this interface could be grown. Other faces, endings or oxygen contents can give very different values."], "caution": "Some of these results are doubtful; see the notes after them.", "substrate": {"formula": "SrGeTeO6", "space_group": "P312", "lattice_lengths_A": [5.067, 5.067, 5.397], "face": "(0001)", "cells_in_the_ending": 2, "outer_planes_before_relaxing": "Sr, O₆ at 1.6 Å, Ge₂Te₂ at 2.7 Å", "on_the_relaxed_bare_face": "each element's outermost atom lies at a depth of 0.0 Å for Sr, 1.1 Å for O, 2.2 Å for Te and 2.2 Å for Ge", "hse06_gap_eV": 5.25, "r2scan_rvv10_gap_without_spin_orbit_coupling_eV": 4.07, "spin_orbit_coupling_included": true, "bare_ionisation_energy_eV": 5.62, "bare_electron_affinity_eV": 0.38}, "film": {"formula": "Cd", "space_group": "P6_3/mmc", "lattice_lengths_A": [2.981, 2.981, 5.549], "face": "(0001)", "cells_in_the_ending": 1, "outer_planes_before_relaxing": "Cd, Cd at 2.8 Å", "note": "The lattice lengths are the unstrained crystal's, and the bare levels the strained film's.", "bare_work_function_eV": 3.93}, "fit": "6 cells of Cd(0001) on 2 of SrGeTeO₆(0001), with [1-100] along [2-1-10], in 44.5 Å² and 102 atoms; the film is strained by −1.9% and −1.9% in the plane and +4.2% along its normal", "values": {"electron_barrier_eV": 0.78, "hole_barrier_eV": 4.47, "work_of_separation_J_per_m2": 0.63, "shortest_distance_across_A": 2.37, "interface_dipole_eV": 2.77}, "standard_errors": {}, "definitions": {"electron_barrier_eV": "The substrate's conduction edge less the Fermi level.", "hole_barrier_eV": "The Fermi level less the substrate's valence edge.", "work_of_separation_J_per_m2": "The energy to part the interface into two relaxed slabs, with the film still strained.", "shortest_distance_across_A": "The shortest distance between an atom of the substrate and one of the film.", "interface_dipole_eV": "How far joining raises the film's levels against the substrate's, from where a common vacuum level puts them."}, "search": ["the learned potential PET-MAD, with D3's dispersion, relaxed 32 placings, and has a work of separation of 0.77 J/m² for this one", "SrGeTeO₆(0001) is made neutral by a partly filled outer plane, and ends, before relaxing and in 2 cells of its face, in Sr, O₆ at 1.6 Å, Ge₂Te₂ at 2.7 Å", "Cd ends, before relaxing and in one cell of its face, in Cd, Cd at 2.8 Å"], "other_endings": [], "bonding": "shortest distance across 2.37 Å (Cd–O, the film's atom first); contacts within 1.17 times their covalent radii and 0.7 Å of both atoms' shortest: Cd–O 2.2 per nm² at 2.37 Å, Cd–Sr 9.0 per nm² at 3.30–3.67 Å", "structure": {"cell_A": [[-2.534, 4.388, 0.0], [-7.601, -4.388, 0.0], [0.0, 0.0, 48.0]], "symbols": "Sr O O O O O O Ge Te Ge Te O O O O O O Sr Sr O O O O O O Ge Te Ge Te O O O O O O Sr Sr O O O O O O Ge Te Ge Te O O O O O O Sr Sr O O O O O O Ge Te Ge Te O O O O O O Sr Cd Cd Cd Cd Cd Cd Cd Cd Cd Cd Cd Cd Cd Cd Cd Cd Cd Cd Cd Cd Cd Cd Cd Cd Cd Cd Cd Cd Cd Cd", "substrate_atoms": 72, "positions_from_the_learned_potential_A": [[-10.08, -0.02, 6.72], [-4.07, -1.63, 7.93], [-1.89, -0.03, 7.95], [-4.06, 1.72, 7.89], [-9.12, -1.75, 7.87], [-7.13, -0.03, 7.84], [-6.67, -2.68, 7.92], [-5.08, 2.89, 8.97], [-2.56, 1.44, 9.03], [-7.58, -1.42, 9.01], [-7.56, 1.48, 8.96], [-3.51, 2.74, 10.09], [-3.13, -0.05, 10.09], [-5.98, 1.63, 10.07], [-6.03, -1.64, 10.06], [-8.23, 0.01, 10.06], [-8.54, -2.69, 10.07], [-7.6, -4.38, 11.71], [-5.07, -0.01, 11.71], [-4.09, -1.66, 13.33], [-1.93, -0.01, 13.33], [-4.11, 1.68, 13.33], [-9.16, -1.66, 13.33], [-7.0, -0.01, 13.33], [-6.65, -2.71, 13.33], [-5.07, 2.93, 14.41], [-2.53, 1.46, 14.41], [-7.6, -1.46, 14.41], [-5.07, -2.93, 14.41], [-3.51, 2.72, 15.48], [-3.14, -0.01, 15.48], [-6.02, 1.68, 15.48], [-6.04, -1.66, 15.48], [-8.21, -0.01, 15.48], [-8.55, -2.71, 15.48], [0.0, 0.0, 17.11], [-5.07, 0.0, 17.11], [-4.09, -1.66, 18.73], [-1.93, -0.01, 18.73], [-4.11, 1.68, 18.73], [-9.16, -1.66, 18.73], [-7.0, -0.01, 18.73], [-6.65, -2.71, 18.73], [-5.07, 2.93, 19.8], [-2.53, 1.46, 19.8], [-7.6, -1.46, 19.8], [-5.07, -2.93, 19.8], [-3.51, 2.72, 20.88], [-3.14, -0.01, 20.88], [-6.02, 1.68, 20.88], [-6.04, -1.66, 20.88], [-8.21, -0.01, 20.88], [-8.55, -2.71, 20.88], [-0.01, -0.0, 22.45], [-5.06, 0.0, 22.45], [-4.1, -1.64, 24.14], [-1.92, -0.01, 24.16], [-4.14, 1.67, 24.16], [-9.18, -1.62, 24.16], [-6.98, -0.04, 24.11], [-6.7, -2.73, 24.13], [-2.54, -1.45, 25.2], [-2.54, 1.48, 25.24], [-7.62, -1.46, 25.2], [-7.63, 1.44, 25.18], [-3.57, 2.7, 26.35], [-3.14, -0.03, 26.3], [-6.05, 1.73, 26.3], [-6.07, -1.68, 26.26], [-8.15, -0.02, 26.32], [-8.53, -2.71, 26.31], [-5.11, -0.02, 27.58], [-8.57, -2.21, 41.28], [-7.73, -0.75, 38.39], [-8.57, -2.21, 35.52], [-7.82, -0.72, 32.85], [-8.42, -2.58, 28.59], [-3.51, 0.72, 41.28], [-2.66, 2.17, 38.39], [-3.51, 0.71, 35.52], [-2.65, 2.25, 32.7], [-3.02, 0.66, 30.19], [-3.51, 3.64, 41.28], [-7.73, -3.68, 38.39], [-3.51, 3.64, 35.52], [-7.76, -3.64, 32.01], [-3.53, 3.21, 28.76], [-6.04, -0.75, 41.28], [-5.19, 0.71, 38.39], [-6.04, -0.75, 35.52], [-5.18, 0.68, 32.56], [-6.36, -1.31, 30.35], [-6.04, 2.18, 41.28], [-2.66, -0.75, 38.39], [-6.04, 2.18, 35.52], [-2.61, -0.74, 32.83], [-6.08, 2.12, 30.11], [-8.57, 0.72, 41.28], [-5.19, -2.21, 38.39], [-8.57, 0.71, 35.52], [-5.21, -2.24, 32.9], [-8.5, 0.32, 29.25]], "relaxed_positions_A": [[-10.08, -0.02, 6.72], [-4.07, -1.63, 7.93], [-1.89, -0.03, 7.95], [-4.06, 1.72, 7.89], [-9.12, -1.75, 7.87], [-7.13, -0.03, 7.84], [-6.67, -2.68, 7.92], [-5.08, 2.89, 8.97], [-2.56, 1.44, 9.03], [-7.58, -1.42, 9.01], [-7.56, 1.48, 8.96], [-3.51, 2.74, 10.09], [-3.13, -0.05, 10.09], [-5.98, 1.63, 10.07], [-6.03, -1.64, 10.06], [-8.23, 0.01, 10.06], [-8.54, -2.69, 10.07], [-7.6, -4.38, 11.71], [-5.07, -0.01, 11.71], [-4.09, -1.66, 13.33], [-1.93, -0.01, 13.33], [-4.11, 1.68, 13.33], [-9.16, -1.66, 13.33], [-7.0, -0.01, 13.33], [-6.65, -2.71, 13.33], [-5.07, 2.93, 14.41], [-2.53, 1.46, 14.41], [-7.6, -1.46, 14.41], [-5.07, -2.93, 14.41], [-3.51, 2.72, 15.48], [-3.14, -0.01, 15.48], [-6.02, 1.68, 15.48], [-6.04, -1.66, 15.48], [-8.21, -0.01, 15.48], [-8.55, -2.71, 15.48], [0.0, 0.0, 17.11], [-5.07, 0.0, 17.11], [-4.09, -1.66, 18.73], [-1.93, -0.01, 18.73], [-4.11, 1.68, 18.73], [-9.16, -1.66, 18.73], [-7.0, -0.01, 18.73], [-6.65, -2.71, 18.73], [-5.07, 2.93, 19.8], [-2.53, 1.46, 19.8], [-7.6, -1.46, 19.8], [-5.07, -2.93, 19.8], [-3.51, 2.72, 20.88], [-3.14, -0.01, 20.88], [-6.02, 1.68, 20.88], [-6.04, -1.66, 20.88], [-8.21, -0.01, 20.88], [-8.55, -2.71, 20.88], [-0.0, 0.0, 22.5], [-5.06, 0.02, 22.49], [-4.08, -1.65, 24.11], [-1.91, 0.02, 24.15], [-4.1, 1.7, 24.13], [-9.16, -1.62, 24.16], [-7.0, -0.01, 24.1], [-6.68, -2.7, 24.13], [-2.52, -1.44, 25.19], [-2.52, 1.5, 25.24], [-7.61, -1.44, 25.22], [-7.62, 1.46, 25.17], [-3.56, 2.7, 26.34], [-3.14, -0.01, 26.27], [-6.04, 1.74, 26.27], [-6.04, -1.64, 26.24], [-8.14, 0.01, 26.31], [-8.54, -2.68, 26.32], [-5.08, 0.01, 27.61], [-8.58, -2.34, 41.38], [-7.73, -0.88, 38.48], [-8.58, -2.34, 35.61], [-7.8, -0.86, 32.91], [-8.52, -2.54, 28.69], [-3.51, 0.59, 41.38], [-2.66, 2.05, 38.48], [-3.51, 0.59, 35.61], [-2.66, 2.1, 32.85], [-3.08, 0.67, 30.22], [-3.51, 3.51, 41.38], [-7.73, -3.8, 38.48], [-3.51, 3.51, 35.61], [-7.75, -3.77, 32.22], [-3.54, 3.28, 28.95], [-6.04, -0.88, 41.38], [-5.2, 0.58, 38.48], [-6.04, -0.88, 35.61], [-5.18, 0.54, 32.37], [-6.43, -1.31, 30.32], [-6.04, 2.05, 41.38], [-2.66, -0.88, 38.48], [-6.04, 2.05, 35.61], [-2.62, -0.87, 32.81], [-6.14, 2.11, 30.07], [-8.58, 0.59, 41.38], [-5.2, -2.34, 38.48], [-8.58, 0.59, 35.61], [-5.21, -2.37, 32.87], [-8.53, 0.38, 29.17]], "largest_force_eV_per_A": 0.078}, "notes_on_the_results": {"warnings": ["SrGeTeO₆'s bare levels, and so the dipole, are those of its partly filled plane, and may be far from a real surface's. So may the line-up, where the crystals hardly bond."]}, "run_times": ["structure search with the learned potential PET-MAD and D3 (102 atoms): 218 s on 16 vCPUs (AMD EPYC).", "r²SCAN+rVV10 potentials and edges of a bulk crystal in our DFT code (9 atoms): 5 s on 16 vCPUs (AMD EPYC).", "HSE06 band edges of a bulk crystal in our DFT code (9 atoms): 10 s on 16 vCPUs (AMD EPYC).", "r²SCAN+rVV10 relaxation of a slab in our DFT code, 3 runs (30 to 102 atoms): 60 to 688 s each on 16 vCPUs (Intel Xeon).", "r²SCAN+rVV10 single point of a slab in our DFT code, 3 runs (30 to 102 atoms): 44 to 341 s each on 16 vCPUs (AMD EPYC, Intel Xeon)."]}